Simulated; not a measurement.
{"formula": "YCmS3", "space_group": "Cmcm", "property": "Bader charges", "method": {"name": "r²SCAN, with Bader's analysis of the density", "program": "our DFT code", "known_error": "In our tests on over 100 crystals, our DFT code's and VASP's mean charges of an element differed by 0.01 e in the median, and by about 0.3 e at most, in perchlorates, where our DFT code's match a calculation with all the electrons."}, "notes": ["A Bader charge is not an oxidation state: in a salt it's usually smaller, and in an alloy it also counts how the atoms share the space.", "Our own script averages the atoms' charges, and gives any maximum of the density on a bond between two like atoms of a non-metal or metalloid to those atoms.", "The values leave out spin–orbit coupling.", "The remaining notes are on the crystal's structure and ground state.", "Nearly all the compounds of Cm from which the hull is built are copies of like elements' compounds, so a missing competing phase is likelier than usual.", "The gap in r²SCAN is typically 20 to 30% too narrow, by our tests.", "r²SCAN can choose the wrong magnetic order, or give one to a crystal that really has none."], "structure": {"cell": {"a": 3.868, "b": 12.691, "c": 9.564}, "sites": [["Y", "4a", 0, 0, 0], ["Cm", "4c", 0, 0.2512, 0.25], ["S", "4c", 0, 0.9059, 0.25], ["S", "8f", 0, 0.3559, 0.5679]], "relaxed_in": "r²SCAN", "starting_structure": "a guess, made by putting other elements into another crystal's structure, with its cell estimated from like compounds, by learned potentials and a fit to DFT's volumes"}, "values": {"mean_charges_e": {"Y": 2.03, "Cm": 1.89, "S": -1.31}, "mean_basin_volumes_Å3": {"Y": 14.2, "Cm": 19.5, "S": 27.9}}, "ground_state": {"method": "r²SCAN", "program": "our DFT code", "energy_above_hull_meV_per_atom": 13, "magnetic_order": "antiferromagnetic"}, "run_times": {"this_property": ["Our DFT code, r²SCAN single point with Bader charges (20 atoms, 96 k-points, spin-polarised): 47 s on 16 vCPUs (Intel Xeon)."]}}